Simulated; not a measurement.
{"title": "Ordered monolayers of R–COOH (R = 1H,1H,2H,2H-perfluorohexyl) on bare rutile SnO₂(110)", "method": "Plane-wave PAW DFT in VASP 6.6.1, at 0 K with no vibrations. rev-vdW-DF2 relaxed the structures, and r²SCAN+rVV10, optB88-vdW and BEEF-vdW are single points on those. The three vdW-DFs use VASP's recommended PAW datasets at 500 eV, and r²SCAN+rVV10 harder ones at 600 eV. The single points have real-space projectors, a dipole correction and on a metal a finer mesh of k-points than the relaxations. Smearing is Gaussian, of 0.15 eV on a metal and otherwise 0.03, and energies are extrapolated to none. At each density, rigid molecules with extended chains were packed from random starts, the learned potential PET-MAD-S with D3 relaxed and varied the best of those, and DFT relaxed the lowest few. The free molecule is the lowest of up to four conformers, with its chain extended. A second search on the potential began from the lowest arrangements of the heads and their protons that it had found with ethyl tails.", "known_errors": "This kind of calculation missed our marks against measured monolayers, each of which was compared at its measured density, or else at the one with the lowest energy per molecule. For 33 layers the change of work function was off by 0.5 to 0.6 eV (69 to 87%, by the functional), mostly too negative, which is about as poor as guessing one value. Only 8 of those were measured from a clean face, and there rev-vdW-DF2 was off by 0.4 eV (56%). The tilts of 22 were off by 23° (109%), mostly too large. The thicknesses of 13 were off by 18%, and the densities of 18 by 19%, both mostly too small. The energies are unchecked. A second, harder search of 55 random layers found a packing over 0.1 eV lower for 3 of them, by up to 0.3 eV (16%). It moved their changes of work function, which depend strongly on the packing, by about 0.14 eV (12%) on average, and by up to 1.6 eV. Finer k-points moved 16 layers' energies by at most 0.02 eV (0.3% on average). The layer is a perfect crystal with at most three molecules in its cell, on a flat face. So small a cell can space the heads unevenly, which overstates a layer's crowding. A real layer has disordered chains, domains and pinholes, and may rebuild the face, as thiolates do on Cu, Ag and Au by binding adatoms. The search started from the stated form of the head, with acidic protons free to move, so another form may be lower. No barrier to forming the layer, or to its falling apart, was calculated. The energies leave out the entropy that a gas loses on binding, and any solvent, so they don't by themselves say which density forms. ", "face": {"name": "bare rutile SnO₂(110)", "made": "The slab was cut from the bulk crystal, with 4 trilayers, of which the lowest 2 are held. Its back is bare and relaxed. It keeps the lattice constants of r²SCAN+rVV10, and was relaxed again in each layer's own cell.", "caveat": "Binding on this face changes with the number of layers. On the bare slab, split water is bound about 0.1 eV (6%) more weakly than with five or six."}, "molecule": {"formula": "C₇H₅F₉O₂", "smiles": "OC(=O)CCC(F)(F)C(F)(F)C(F)(F)C(F)(F)F", "R": "1H,1H,2H,2H-perfluorohexyl"}, "equation": "R–COOH → RCOO* + H*", "notation": "* marks what is on the face, and a negative energy is downhill from the clean face and the gas. The H* is on one of the face's anions. A tilt is from the face's normal, and the thickness runs from the clean face's highest atom to each molecule's highest, both other than H, and is averaged over the cell's molecules. The change of work function is that of the vacuum level over the face, against that under the slab. It leaves out band bending.", "layers": [{"molecules_per_nm²": 3.11, "area_per_molecule_Å²": 32.2, "molecules_in_the_cell": 2, "k_points": "2×3", "energy_of_the_equation_per_molecule_eV": {"rev-vdW-DF2": -2.69, "r²SCAN+rVV10": -3.15, "optB88-vdW": -3.07, "BEEF-vdW": -2.43}, "energy_per_area_in_rev-vdW-DF2_eV_per_nm²": -8.4, "change_of_work_function_eV": {"rev-vdW-DF2": -0.17, "r²SCAN+rVV10": -0.2, "optB88-vdW": -0.15, "BEEF-vdW": -0.08}, "tilt_of_each_tail_degrees": [47, 50], "thickness_Å": 8.0, "gauche_bonds_within_the_cell's_tails": 0, "each_molecule's_bonds_to_the_face_Å": ["O–Sn 2.15, O–Sn 2.18", "O–Sn 2.17"], "packings_relaxed_with_the_potential": 480, "DFT's_other_packings_above_it_eV_per_molecule": [0.04, 0.13]}, {"molecules_per_nm²": 2.33, "area_per_molecule_Å²": 42.9, "molecules_in_the_cell": 1, "k_points": "3×3", "energy_of_the_equation_per_molecule_eV": {"rev-vdW-DF2": -2.98, "r²SCAN+rVV10": -3.46, "optB88-vdW": -3.34, "BEEF-vdW": -2.73}, "energy_per_area_in_rev-vdW-DF2_eV_per_nm²": -6.9, "change_of_work_function_eV": {"rev-vdW-DF2": -0.82, "r²SCAN+rVV10": -0.87, "optB88-vdW": -0.81, "BEEF-vdW": -0.77}, "tilt_of_each_tail_degrees": [62], "thickness_Å": 6.3, "gauche_bonds_within_the_cell's_tails": 0, "each_molecule's_bonds_to_the_face_Å": ["O–Sn 2.16, O–Sn 2.19"], "packings_relaxed_with_the_potential": 228, "DFT's_other_packings_above_it_eV_per_molecule": [0.06, 0.07]}, {"molecules_per_nm²": 1.86, "area_per_molecule_Å²": 53.7, "molecules_in_the_cell": 2, "k_points": "2×2", "energy_of_the_equation_per_molecule_eV": {"rev-vdW-DF2": -3.03, "r²SCAN+rVV10": -3.53, "optB88-vdW": -3.39, "BEEF-vdW": -2.79}, "energy_per_area_in_rev-vdW-DF2_eV_per_nm²": -5.7, "change_of_work_function_eV": {"rev-vdW-DF2": -1.53, "r²SCAN+rVV10": -1.59, "optB88-vdW": -1.53, "BEEF-vdW": -1.48}, "tilt_of_each_tail_degrees": [85, 71], "thickness_Å": 5.6, "gauche_bonds_within_the_cell's_tails": 0, "each_molecule's_bonds_to_the_face_Å": ["O–Sn 2.16, O–Sn 2.18", "O–Sn 2.16, O–Sn 2.17"], "packings_relaxed_with_the_potential": 474, "DFT's_other_packings_above_it_eV_per_molecule": [0.08, 0.14, 0.15]}], "between_the_densities": {"molecules_per_nm²_with_the_lowest_energy_per_molecule": {"rev-vdW-DF2": 1.86, "r²SCAN+rVV10": 1.86, "optB88-vdW": 1.86, "BEEF-vdW": 1.86}, "one_density_is_within_0.05_eV_of_the_lowest_in_every_method": true, "energy_of_each_added_molecule_eV": {"from 1.86 to 2.33 per nm²": {"rev-vdW-DF2": -2.8, "r²SCAN+rVV10": -3.2, "optB88-vdW": -3.2, "BEEF-vdW": -2.5}, "from 2.33 to 3.11 per nm²": {"rev-vdW-DF2": -1.8, "r²SCAN+rVV10": -2.2, "optB88-vdW": -2.3, "BEEF-vdW": -1.5}}, "note": "An added molecule's energy is a small difference between two layers, which magnifies their errors several times."}, "structure_of_one_layer": {"molecules_per_nm²": 3.11, "cell_Å": [[-9.087, 1.833, 0.0], [1.224, -7.332, 0.0], [0.0, 0.0, 42.0]], "atoms_Å": ["O -4.55 0.92 1.00 held", "Sn -2.62 -1.83 2.57 held", "Sn -2.01 -5.50 2.16 held", "O -2.03 0.10 2.29 held", "O -3.22 -3.77 2.29 held", "O -4.55 0.92 3.62 held", "O -2.62 -1.83 4.56 held", "Sn -4.55 0.92 5.63 held", "Sn -3.93 -2.75 5.90 held", "O -2.76 -4.42 5.74 held", "O -1.26 -6.58 5.75 held", "O -2.62 -1.83 7.17 held", "O -4.56 0.94 7.77", "Sn -2.64 -1.82 9.24", "Sn -2.02 -5.49 9.09", "O -2.06 0.16 9.15", "O -3.20 -3.81 9.20", "O -4.54 0.88 10.44", "O -0.05 0.03 11.33", "Sn -4.54 0.95 12.51", "Sn -3.92 -2.69 12.67", "O -2.81 -4.40 12.37", "O -1.26 -6.54 12.51", "O -2.61 -1.85 13.95", "O -0.70 -4.58 1.00 held", "Sn -0.00 -0.00 2.57 held", "Sn 0.61 -3.67 2.16 held", "O -7.27 -3.56 2.29 held", "O -0.60 -1.94 2.29 held", "O -0.70 -4.58 3.62 held", "O -0.00 0.00 4.56 held", "Sn -0.70 -4.58 5.63 held", "Sn -1.31 -0.92 5.90 held", "O -0.14 -2.59 5.74 held", "O -7.72 -2.91 5.75 held", "O -0.00 -0.00 7.17 held", "O -0.71 -4.56 7.77", "Sn -0.02 0.01 9.26", "Sn 0.60 -3.65 9.10", "O -7.31 -3.51 9.19", "O -0.57 -1.97 9.21", "O -0.68 -4.59 10.43", "O -5.31 -3.54 11.32", "Sn -0.75 -4.55 12.50", "Sn -1.38 -0.93 12.66", "O -0.16 -2.59 12.52", "O -7.78 -2.87 12.77", "O 0.04 -0.04 14.01", "O -7.17 -0.92 1.00 held", "Sn -5.24 -3.67 2.57 held", "Sn -5.86 -0.00 2.16 held", "O -4.65 -1.73 2.29 held", "O -5.84 -5.60 2.29 held", "O -7.17 -0.92 3.62 held", "O -5.24 -3.67 4.56 held", "Sn -7.17 -0.92 5.63 held", "Sn -6.56 -4.58 5.90 held", "O -6.61 1.08 5.74 held", "O -5.10 -1.08 5.75 held", "O -5.24 -3.67 7.17 held", "O -7.18 -0.89 7.78", "Sn -5.25 -3.65 9.26", "Sn -5.86 0.01 9.10", "O -4.69 -1.68 9.14", "O -5.82 -5.64 9.25", "O -7.15 -0.94 10.47", "O -2.69 -1.76 11.26", "Sn -7.19 -0.88 12.55", "Sn -6.57 -4.54 12.60", "O -6.60 1.12 12.54", "O -5.15 -1.01 12.76", "O -5.24 -3.70 13.98", "O -3.04 -6.02 14.65", "C -2.13 -5.29 15.18", "O -1.14 -4.72 14.61", "C -2.24 -5.02 16.66", "C -2.95 -3.67 16.88", "C -2.58 -3.13 18.24", "F -1.25 -2.70 18.22", "F -2.66 -4.12 19.20", "C -3.44 -1.94 18.75", "F -4.76 -2.24 18.54", "F -3.15 -0.83 18.00", "C -3.27 -1.62 20.27", "F -1.96 -1.71 20.62", "F -3.98 -2.54 20.99", "C -3.79 -0.21 20.71", "F -3.79 -0.13 22.06", "F -5.05 -0.00 20.26", "F -3.00 0.77 20.22", "H -2.79 -5.83 17.16", "H -1.22 -4.99 17.07", "H -4.04 -3.79 16.81", "H -2.64 -2.92 16.12", "O -7.46 -0.42 14.65", "C -6.87 -1.00 15.67", "O -6.22 -2.06 15.62", "C -6.97 -0.31 17.01", "C -7.84 0.94 17.12", "C -7.66 1.52 18.51", "F -6.36 1.98 18.64", "F -7.85 0.54 19.47", "C -8.61 2.69 18.89", "F -9.89 2.33 18.56", "F -8.28 3.78 18.14", "C -8.59 3.06 20.42", "F -7.31 2.99 20.89", "F -9.35 2.17 21.10", "C -9.12 4.49 20.74", "F -9.34 4.60 22.07", "F -10.28 4.73 20.09", "F -8.21 5.42 20.38", "H -7.32 -1.08 17.73", "H -5.93 -0.09 17.30", "H -8.90 0.71 16.95", "H -7.53 1.72 16.40", "H -5.69 -3.03 14.62", "H 0.54 -0.76 14.47"]}, "run_times": ["rev-vdW-DF2 relaxation of a molecule in VASP, with the learned potential PET-MAD-S choosing the steps, 2 runs (23 atoms): 776 to 960 s each on 32 vCPUs (AMD EPYC).", "single points of a molecule in VASP, in rev-vdW-DF2, optB88-vdW, BEEF-vdW (23 atoms): 309 s on 32 vCPUs (AMD EPYC).", "single points of a molecule in VASP, in r²SCAN+rVV10 (23 atoms): 320 s on 32 vCPUs (AMD EPYC).", "search over packings with the learned potential PET-MAD-S and D3, 12 runs (94 to 166 atoms): 942 to 2,091 s each on 32 vCPUs (AMD EPYC, Intel Xeon).", "rev-vdW-DF2 relaxation in VASP, with the learned potential PET-MAD-S choosing the steps, 17 runs (71 to 166 atoms): 440 to 2,749 s each on 32 vCPUs (AMD EPYC, Intel Xeon).", "single points in VASP, in rev-vdW-DF2, optB88-vdW, BEEF-vdW, 5 runs (71 to 166 atoms): 766 to 5,436 s each on 32 vCPUs (AMD EPYC, Intel Xeon).", "single points in VASP, in r²SCAN+rVV10, 6 runs (48 to 166 atoms): 1,171 to 8,140 s each on 32 vCPUs (AMD EPYC).", "single points in VASP, in rev-vdW-DF2, with spin, 3 runs (71 to 166 atoms): 607 to 2,880 s each on 32 vCPUs (AMD EPYC, Intel Xeon).", "search over packings with the learned potential PET-MAD-S and D3, 6 runs (59 to 71 atoms): 271 to 711 s each on 16 vCPUs (AMD EPYC, Intel Xeon).", "rev-vdW-DF2 relaxation in VASP, with the learned potential PET-MAD-S choosing the steps, 3 runs (48 atoms): 710 to 1,011 s each on 16 vCPUs (AMD EPYC).", "single points in VASP, in rev-vdW-DF2, optB88-vdW, BEEF-vdW (48 atoms): 855 s on 16 vCPUs (Intel Xeon)."]}